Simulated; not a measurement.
{"formula": "ZnAl2(SeO3)4", "space_group": "Pc", "property": "elastic stiffness", "method": {"name": "r²SCAN, from the stresses under strains of about 1% with the atoms relaxed, at 0 K", "program": "dft", "known_error": "In our tests of r²SCAN on semiconductors and insulators without moments, the bulk modulus was typically 6% from the measured one (167 crystals), and the shear modulus 4%, mostly too high (57)."}, "notes": ["The constants are the independent ones, in Voigt's notation, with x along a and y in the plane of a and b.", "The first three moduli are a polycrystal's, as Hill's means of Reuss's and Voigt's bounds, and they give the sound speeds and the Debye temperature. The hydrostatic bulk modulus is a single crystal's, in the limit of zero pressure. The minimum conductivity is Cahill's estimate of what vibrations alone would carry in the same solid fully disordered, at high temperature, and isn't the crystal's.", "An elastically stable crystal can still have unstable vibrations.", "The remaining notes are on the crystal's structure and ground state.", "The gap in r²SCAN is typically 20 to 30% too narrow, by our tests."], "values": {"bulk_modulus_GPa": 69.0, "shear_modulus_GPa": 36.9, "young_modulus_GPa": 94.0, "poisson_ratio": 0.27, "elastically_stable": true, "elastic_constants_GPa": {"C11": 124, "C12": 50.9, "C13": 43.7, "C22": 109, "C23": 51.0, "C33": 99.4, "C44": 44.7, "C55": 45.8, "C66": 38.1, "C15": 13.8, "C25": -1.9, "C35": -6.0, "C46": 0.8}, "density_g_per_cm3": 4.22, "hydrostatic_bulk_modulus_GPa": 68.7, "bulk_modulus_bounds_GPa": [68.7, 69.3], "shear_modulus_bounds_GPa": [35.7, 38.2], "universal_anisotropy_index": 0.36, "bulk_over_shear_modulus": 1.87, "young_moduli_along_x_y_z_GPa": [89.8, 74.5, 70.1], "linear_compressibilities_along_x_y_z_per_TPa": [4.16, 4.47, 5.92], "longitudinal_sound_speed_km_per_s": 5.3, "transverse_sound_speed_km_per_s": 2.96, "mean_sound_speed_km_per_s": 3.3, "debye_temperature_K": 417, "minimum_lattice_thermal_conductivity_W_per_m_K": 1.1}, "structure": {"cell": {"a": 8.008, "b": 7.827, "c": 7.887, "beta": 91.44}, "sites": [["Zn", "2a", -0.0015, 0.1049, 0.0012], ["Al", "2a", 0.1622, 0.2548, 0.408], ["Al", "2a", 0.6544, 0.2438, 0.9009], ["Se", "2a", 0.3464, 0.0698, 0.1099], ["Se", "2a", 0.4785, 0.4388, 0.5766], ["Se", "2a", 0.7424, 0.1787, 0.3272], ["Se", "2a", 0.9748, 0.4143, 0.7072], ["O", "2a", 0.0649, 0.4659, 0.362], ["O", "2a", 0.1388, 0.2977, 0.6415], ["O", "2a", 0.1773, 0.1942, 0.1743], ["O", "2a", 0.2219, 0.0198, 0.4524], ["O", "2a", 0.385, 0.3228, 0.4154], ["O", "2a", 0.4447, 0.2188, -0.001], ["O", "2a", 0.5861, 0.2779, 0.6753], ["O", "2a", 0.64, 0.4718, 0.9674], ["O", "2a", 0.6455, 0.0059, 0.8563], ["O", "2a", 0.7872, 0.1732, 0.1135], ["O", "2a", 0.8857, 0.2595, 0.8345], ["O", "2a", 0.9397, 0.1331, 0.4091]], "relaxed_in": "r²SCAN", "starting_structure": "a guess, made by putting other elements into another crystal's structure, and relaxing or resizing it with learned potentials"}, "ground_state": {"method": "r²SCAN", "program": "dft", "energy_above_hull_meV_per_atom": 2, "magnetic_order": "none"}, "run_times": {"this_property": ["r²SCAN relaxation in a fixed cell for the elastic constants, 9 runs (38 atoms, 36 k-points): from 36 s to 1.8 min (both of those: 6 steps) on 16 vCPUs, summing to 9.4 min."]}}